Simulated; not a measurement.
{"formula": "Y8GeBi3Te4", "space_group": "R-3m", "property": "plasma frequency and Fermi velocity", "method": {"name": "r²SCAN+rVV10", "program": "The DFT code and BoltzTraP2 26.3.1", "known_error": "In our tests on 28 metals, its plasma frequencies missed the measured ones by 13% in the median and were mostly too high, most of all in the magnets Fe and FeSn, at 1.7 and 2.6 times the measured."}, "notes": ["BoltzTraP2 interpolated the bands from 344 irreducible k-points. The sums over the Fermi surface are at 300 K, without spin–orbit coupling. The plasma frequency is Drude's, unscreened. All electrons are taken to have one mean free path λ, which isn't calculated. Correlations that make electrons heavier are left out."], "values": {"plasma_frequency_eV": 3.87, "rms_fermi_velocity_1e5_m_per_s": 6.99, "resistivity_times_mean_free_path_1e-16_ohm_m2": 23.5, "lowest_plasma_frequency_eV": 3.86, "highest_plasma_frequency_eV": 3.88, "resistivity_times_mean_free_path_along_best_axis_1e-16_ohm_m2": 23.5, "resistivity_times_mean_free_path_along_worst_axis_1e-16_ohm_m2": 23.5}, "structure": {"cell": {"a": 8.742, "c": 21.353}, "sites": [["Y", "6c", 0, 0, 0.2513], ["Y", "18h", 0.158, 0.842, 0.0779], ["Ge", "3a", 0, 0, 0], ["Bi", "9e", 0.5, 0, 0], ["Te", "3b", 0, 0, 0.5], ["Te", "9d", 0.5, 0, 0.5]], "relaxed_in": "r²SCAN+rVV10", "starting_structure": "a guess, made by putting other elements into a known structure and scaling its cell"}, "ground_state": {"method": "r²SCAN+rVV10", "program": "dft", "energy_above_hull_meV_per_atom": 15, "magnetic_order": "none"}, "notes_on_the_results": {"notes": ["The plasma frequency is 3.86 eV in the ab plane and 3.88 along c, with a root mean square of 3.87. On their own k-mesh, these sums have 0.34 states per eV and atom at the Fermi level."]}, "run_times": {"this_property": ["r²SCAN+rVV10 single point with band energies, 7 runs (16 atoms, 98 k-points): from 24 s (bands at 28 k-points) to 2.2 min (bands at 320 k-points) on 16 vCPUs, summing to 7.8 min.", "BoltzTraP2, band interpolation and Boltzmann transport, 4 runs (16 atoms, 6 bands): from 3 s (28 irreducible k-points) to 4 s (344 irreducible k-points) on 4 vCPUs (AMD EPYC), summing to 14 s.", "Together these used 2.1 vCPU-hours."]}}